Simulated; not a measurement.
{"formula": "Fr2AuO2", "space_group": "I4/mmm", "property": "magnetic ordering temperature, exchange couplings and magnons", "method": {"name": "r²SCAN linear response, with a classical Monte Carlo", "program": "The DFT code and UppASD 6.0.2", "known_error": "Our tests had too few crystals with such spins to give its error, but a weak ferromagnet's temperature can be over ten times too high."}, "notes": ["These values belong to the calculated collinear order, which may well not be the real one, and another order would have others.", "The spins are turned slightly, with all the electrons free to relax, and the energy is mapped on E = −Σ J e·e over pairs of unit vectors, so a positive J favours parallel spins.", "The response is on a k-mesh of 864 points, with 62 empty bands and a smearing of 0.1 eV.", "The Curie–Weiss temperature is much rougher than an ordering temperature, and can have the wrong sign where couplings compete.", "The values leave out spin–orbit coupling.", "The remaining notes are on the crystal's structure and ground state.", "Nearly all the compounds of Fr from which the hull is built are copies of like elements' compounds, so a missing competing phase is likelier than usual.", "Without a U, r²SCAN+rVV10 can turn an insulating oxide or halide with moments into a metal.", "r²SCAN+rVV10 can give a metal moments that are too large, or that the real one lacks, and can choose the wrong order."], "caution": "Some of these results are doubtful; see the notes after them.", "values": {"curie_temperature_K": null}, "structure": {"cell": {"a": 4.432, "c": 14.309}, "sites": [["Fr", "4e", 0, 0, 0.3474], ["Au", "2a", 0, 0, 0], ["O", "4e", 0, 0, 0.1339]], "relaxed_in": "r²SCAN+rVV10", "starting_structure": "a guess, made by putting other elements into another crystal's structure, with its cell estimated from like compounds, by learned potentials and a fit to DFT's volumes"}, "ground_state": {"method": "r²SCAN+rVV10", "program": "dft", "energy_above_hull_meV_per_atom": 6, "magnetic_order": "ferromagnetic", "kind_of_order_is_decided_in_this_method": false}, "notes_on_the_results": {"notes": ["None of the figures below is given as a value, since its spins lie on molecules or small clusters, whose atoms turn together, and the model takes each atom for a spin of its own.", "An oxide or a halide without a gap is often a false metal, whose couplings can be far from the real crystal's.", "In this calculation it is a metal. Its spins are Au 0.25 and O 0.38 μB, with what they induce around them.", "The chief couplings in meV, each with the first atom's number of such neighbours: Au–O +79.2 (2 at 1.92 Å); O–O +56.5 (1 at 3.83 Å), +0.44 (2 at 4.43 Å), +0.22 (2 at 4.43 Å), +0.19 (4 at 4.57 Å), +2.4 (4 at 6.27 Å).", "All of one atom's couplings add up to: Au +158, O +147 meV. The model fades them out between 7 and 14 Å, and each sum is of the faded ones, though the chief couplings are given whole.", "In the model this order is stable against every small turn, so no spiral, canting or other order lies lower.", "In a classical Monte Carlo (UppASD) it orders at 62 K, against 582 K in mean field. Moments this small change their size as they turn, which the model leaves out, so the temperatures may be wrong by a factor of two or more. The Curie–Weiss temperature is +545 K.", "Magnons, by UppASD's linear spin-wave theory without anisotropy: their band is 1730 meV wide, and the stiffness D of ħω = Dq² is 166 meV Å², the geometric mean of three principal values that run from 33 to 410. That is an exchange stiffness A of 0.47 pJ/m. The higher magnons would be broadened by the electrons' spin flips. The model holds these small moments at a fixed size, so its magnons may be far off.", "The remaining notes are on the crystal's structure and ground state.", "A distortion to a lower symmetry strains the crystal by up to 1.6%, which is averaged out in the structure that is given."]}, "run_times": {"this_property": ["r²SCAN single point (5 atoms, 120 k-points, spin-polarised, light settings): 21 s on 4 vCPUs (Intel Xeon).", "r²SCAN single point with exchange couplings (5 atoms, 864 k-points, spin-polarised): 24 min on 16 vCPUs (Intel Xeon).", "UppASD, classical Heisenberg Monte Carlo temperature scan with the model's ground state and spin waves (3 spins and 376 couplings per cell, supercells of some thousands of spins): 33 s on 16 vCPUs (AMD EPYC).", "Together these used 6.7 vCPU-hours."]}}